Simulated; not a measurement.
{"material": "C2/c K₂PaF₇(11-1) on I-42m Cu₂WS₄(001)", "family": "junctions of semiconductors and insulators", "design": {"substrate": "Cu2WS4", "film": "K2PaF7", "fit": 1}, "method": "One abrupt interface between two stoichiometric slabs in vacuum, at 0 K, with the film strained to the substrate. Indices are on the axes of each space group's standard setting. Each crystal was relaxed beforehand in r²SCAN+rVV10 in VASP. The learned potential PET-MAD ranked its faces and endings, and with D3 chose the arrangement, and but for magnetic metals and some other magnets set the film's thinning and inner displacements and each slab's far face, which DFT holds as they are. r²SCAN+rVV10 in our DFT code (PAW, 480 eV, dipole correction) relaxed up to 6 Å on each side of the interface, and the same atoms of each slab alone, for up to three pairs of endings. The values are those of the pair with the highest work of separation less the cost of its two cuts, which is the potential's less what the bare slabs gain in DFT. Band edges are those of the unstrained bulk crystals in HSE06, plus any spin–orbit shift from r²SCAN in VASP, lined up by the atoms' potentials in each slab's middle, and followed to the interface along any field there.", "check_against_measurements": {"summary": "The valence offsets were compared with published measurements on 103 pairs, whatever face was measured, and the conduction offsets on 40, many of them derived from measured gaps. They were 0.91 and 0.93 eV off (root mean square). Half of the valence offsets were within 0.38 eV, but 19 missed by over 1 eV, and the worst by 3.9 eV. Sorted afterwards, those with a face that is said to be made neutral by a partly filled plane, or with a warning of a field, did no better than predicting no change, and those with a gap of over 6 eV were about 1.2 eV off. The work and the dipole are unchecked. About a fifth of the library was added after this comparison: most of its magnets, ordered alloys and semimetals, every crystal of over 24 atoms, and those with Pr, Nd or a noble gas.", "properties": {"valence offset": {"bar": "missed, with a mean error in a change of 0.92 eV, against a bar of 0.35 and 1.76 for predicting no change", "least_change_taken_as_resolved": "0.95 eV"}, "conduction offset": {"bar": "missed, with a mean error in a change of 0.70 eV, against a bar of 0.35 and 1.42 for predicting no change", "least_change_taken_as_resolved": "0.95 eV"}}}, "known_limit": "Our DFT code often warns that a k-mesh, which is shifted off Γ, lacks the crystal's symmetry. For 107 bulk crystals with that warning, the HSE06 gaps were within 0.1 eV of VASP's. Its effect on the slabs is untested.", "warnings": ["Nothing tests how far the two crystals would react in time, or whether this interface could be grown. Other faces, endings or oxygen contents can give very different values."], "caution": "Some of these results are doubtful; see the notes after them.", "substrate": {"formula": "Cu2WS4", "space_group": "I-42m", "lattice_lengths_A": [5.397, 5.397, 10.104], "face": "(001)", "cells_in_the_ending": 1, "outer_planes_before_relaxing": "S₂, Cu₂W at 1.3 Å, S₂ at 2.6 Å", "on_the_relaxed_bare_face": "each element's outermost atom lies at a depth of 0.0 Å for S, 1.3 Å for W and 1.3 Å for Cu", "hse06_gap_eV": 2.3, "r2scan_rvv10_gap_without_spin_orbit_coupling_eV": 1.61, "spin_orbit_coupling_included": true, "bare_ionisation_energy_eV": 6.33, "bare_electron_affinity_eV": 4.02}, "film": {"formula": "K2PaF7", "space_group": "C2/c", "lattice_lengths_A": [13.579, 6.624, 8.084], "face": "(11-1)", "cells_in_the_ending": 1, "outer_planes_before_relaxing": "F, KF at 0.7 Å, F at 1.0 Å, PaF at 1.7 Å (the cut goes through a plane of KF₂, and leaves it partly filled, with F)", "on_the_relaxed_bare_face": "each element's outermost atom lies at a depth of 0.0 Å for F, 0.6 Å for K and 1.8 Å for Pa", "note": "The lattice lengths are the unstrained crystal's, and the bare levels the strained film's.", "hse06_gap_eV": 5.92, "r2scan_rvv10_gap_without_spin_orbit_coupling_eV": 4.61, "spin_orbit_coupling_included": true, "bare_ionisation_energy_eV": 9.28, "bare_electron_affinity_eV": 3.36}, "fit": "1 cell of K₂PaF₇(11-1) on 2 of Cu₂WS₄(001), with [1-10] along [110], in 58.3 Å² and 136 atoms; the film is strained by +3.4% and −2.2% in the plane and −1.3% along its normal", "values": {"valence_offset_eV": -3.06, "conduction_offset_eV": 0.56, "work_of_separation_J_per_m2": 0.19, "shortest_distance_across_A": 3.1, "interface_dipole_eV": -0.1, "alignment": "straddling (type I), with the lower conduction edge in Cu₂WS₄ and the higher valence edge in Cu₂WS₄"}, "standard_errors": {}, "definitions": {"valence_offset_eV": "The film's valence edge less the substrate's.", "conduction_offset_eV": "The film's conduction edge less the substrate's.", "work_of_separation_J_per_m2": "The energy to part the interface into two relaxed slabs, with the film still strained.", "shortest_distance_across_A": "The shortest distance between an atom of the substrate and one of the film.", "interface_dipole_eV": "How far joining raises the film's levels against the substrate's, from where a common vacuum level puts them."}, "search": ["the learned potential PET-MAD, with D3's dispersion, relaxed 32 placings, and has a work of separation of 0.23 J/m² for this one", "Cu₂WS₄ ends, before relaxing and in one cell of its face, in S₂, Cu₂W at 1.3 Å, S₂ at 2.6 Å", "K₂PaF₇ ends, before relaxing and in one cell of its face, in F, KF at 0.7 Å, F at 1.0 Å, PaF at 1.7 Å (the cut goes through a plane of KF₂, and leaves it partly filled, with F)"], "other_endings": [], "bonding": "shortest distance across 3.10 Å (F–S, the film's atom first); contacts within 1.17 times their covalent radii and 0.7 Å of both atoms' shortest: K–S 1.7 per nm² at 3.23 Å", "structure": {"cell_A": [[5.397, 5.397, 0.0], [-5.397, 5.397, 0.0], [0.0, 0.0, 56.0]], "symbols": "S S Cu Cu W S S S S Cu Cu W S S S S Cu Cu W S S S S Cu Cu W S S S S Cu Cu W S S S S Cu Cu W S S S S Cu Cu W S S S S Cu Cu W S S F K F F Pa F F F K F F K F F F Pa F F K F F K F F Pa F F F K F F K F F F Pa F F K F F K F F Pa F F F K F F K F F F Pa F F K F F K F F Pa F F F K F F K F F F Pa F F K F", "substrate_atoms": 56, "positions_from_the_learned_potential_A": [[-1.41, 9.38, 7.61], [1.41, 1.41, 7.61], [0.0, 2.69, 8.91], [-2.7, 5.4, 8.91], [2.7, 2.7, 8.9], [1.41, 3.98, 10.19], [-1.42, 6.81, 10.19], [1.29, 1.29, 12.73], [4.11, 4.11, 12.73], [-2.7, 5.4, 14.02], [0.0, 2.7, 14.02], [0.0, 0.0, 14.02], [-1.29, 6.69, 15.3], [1.29, 4.11, 15.3], [3.99, 3.99, 17.78], [1.41, 1.41, 17.78], [0.0, 2.7, 19.07], [-2.7, 5.4, 19.07], [-2.7, 8.1, 19.07], [1.41, 3.99, 20.36], [-1.41, 6.81, 20.36], [1.28, 1.31, 22.87], [4.09, 4.14, 22.91], [-2.69, 5.38, 24.1], [0.02, 2.72, 24.2], [0.01, 0.02, 24.18], [-1.34, 6.72, 25.39], [1.27, 4.16, 25.52], [-1.41, 3.99, 7.61], [1.41, 6.81, 7.61], [0.0, 8.09, 8.91], [2.7, 5.4, 8.91], [2.7, 8.1, 8.9], [1.41, 9.38, 10.19], [3.98, 6.81, 10.19], [1.29, 6.69, 12.73], [-1.29, 4.11, 12.73], [2.7, 5.4, 14.02], [0.0, 8.1, 14.02], [0.0, 5.4, 14.02], [4.11, 6.69, 15.3], [-4.11, 4.11, 15.3], [-1.41, 3.99, 17.78], [1.41, 6.81, 17.78], [0.0, 8.1, 19.07], [2.7, 5.4, 19.07], [2.7, 8.1, 19.07], [1.41, 9.38, 20.36], [-1.41, 1.41, 20.36], [1.31, 6.69, 22.9], [-1.25, 4.1, 22.86], [2.7, 5.43, 24.24], [0.0, 8.11, 24.14], [0.0, 5.41, 24.17], [-1.24, 1.31, 25.49], [-4.08, 4.11, 25.41], [3.44, 5.71, 48.39], [1.71, 8.04, 47.71], [-0.91, 8.65, 47.47], [1.09, 5.55, 47.18], [3.04, 4.66, 46.58], [1.9, 2.9, 47.0], [-5.34, 5.41, 46.14], [-2.84, 4.5, 46.08], [-1.05, 6.46, 45.82], [3.22, 6.67, 45.77], [1.02, 7.96, 45.16], [-0.13, 2.73, 45.1], [1.74, 4.53, 44.8], [-1.27, 9.05, 44.82], [-3.4, 6.58, 44.5], [-4.27, 4.58, 44.36], [-2.23, 3.76, 43.7], [-0.39, 0.46, 43.43], [2.19, 6.45, 43.15], [-0.7, 5.93, 43.2], [0.51, 8.71, 42.67], [-2.33, 8.16, 42.63], [0.4, 3.52, 42.47], [-3.36, 5.42, 42.13], [-1.24, 4.61, 41.54], [-1.94, 2.57, 41.49], [1.0, 5.59, 40.96], [3.52, 4.8, 40.91], [0.09, 1.11, 40.71], [-1.29, 6.56, 40.65], [2.22, 2.7, 40.08], [0.84, 8.15, 40.02], [-2.59, 4.47, 39.82], [-0.07, 3.68, 39.78], [2.85, 6.69, 39.24], [2.15, 4.66, 39.2], [-1.1, 9.25, 38.6], [0.53, 5.76, 38.26], [-2.2, 6.44, 38.12], [0.36, 0.56, 38.08], [1.62, 3.27, 37.59], [-1.21, 2.77, 37.55], [1.46, 8.87, 37.41], [3.09, 5.37, 37.07], [-0.18, 9.96, 36.48], [-0.88, 7.92, 36.43], [-3.34, 5.55, 35.9], [-0.81, 4.75, 35.85], [1.15, 6.46, 35.66], [-0.23, 1.12, 35.59], [-2.11, 2.65, 35.02], [1.9, 2.71, 34.96], [3.86, 4.42, 34.76], [0.99, 9.03, 34.72], [-1.48, 6.64, 34.18], [-2.19, 4.61, 34.14], [-0.04, 3.8, 33.54], [-3.78, 5.77, 33.17], [-1.05, 1.05, 33.05], [1.53, 5.85, 33.01], [-2.75, 3.28, 32.5], [-0.24, 8.19, 32.51], [2.39, 3.31, 32.2], [-1.18, 5.45, 32.0], [0.86, 4.61, 31.33], [0.0, 2.61, 31.15], [3.33, 5.54, 30.85], [0.36, 10.04, 30.78], [-3.2, 6.5, 30.53], [0.95, 6.65, 30.58], [-1.29, 8.0, 29.71], [-2.46, 2.86, 29.95], [-0.63, 4.72, 29.65], [1.89, 3.97, 29.47], [0.27, 0.91, 28.6], [4.4, 4.65, 29.03], [0.85, 9.01, 28.39], [3.01, 6.2, 28.29], [0.44, 6.44, 28.05], [3.87, 3.88, 27.11]], "relaxed_positions_A": [[-1.41, 9.38, 7.61], [1.41, 1.41, 7.61], [0.0, 2.69, 8.91], [-2.7, 5.4, 8.91], [2.7, 2.7, 8.9], [1.41, 3.98, 10.19], [-1.42, 6.81, 10.19], [1.29, 1.29, 12.73], [4.11, 4.11, 12.73], [-2.7, 5.4, 14.02], [0.0, 2.7, 14.02], [0.0, 0.0, 14.02], [-1.29, 6.69, 15.3], [1.29, 4.11, 15.3], [3.99, 3.99, 17.78], [1.41, 1.41, 17.78], [0.0, 2.7, 19.07], [-2.7, 5.4, 19.07], [-2.7, 8.1, 19.07], [1.41, 3.99, 20.36], [-1.41, 6.81, 20.36], [1.23, 1.28, 22.82], [4.05, 4.12, 22.85], [-2.75, 5.35, 24.05], [-0.03, 2.7, 24.13], [-0.04, -0.0, 24.13], [-1.39, 6.69, 25.34], [1.23, 4.13, 25.44], [-1.41, 3.99, 7.61], [1.41, 6.81, 7.61], [0.0, 8.09, 8.91], [2.7, 5.4, 8.91], [2.7, 8.1, 8.9], [1.41, 9.38, 10.19], [3.98, 6.81, 10.19], [1.29, 6.69, 12.73], [-1.29, 4.11, 12.73], [2.7, 5.4, 14.02], [0.0, 8.1, 14.02], [0.0, 5.4, 14.02], [4.11, 6.69, 15.3], [-4.11, 4.11, 15.3], [-1.41, 3.99, 17.78], [1.41, 6.81, 17.78], [0.0, 8.1, 19.07], [2.7, 5.4, 19.07], [2.7, 8.1, 19.07], [1.41, 9.38, 20.36], [-1.41, 1.41, 20.36], [1.26, 6.68, 22.83], [-1.3, 4.08, 22.8], [2.65, 5.42, 24.16], [-0.05, 8.09, 24.09], [-0.05, 5.39, 24.1], [-1.31, 1.29, 25.43], [-4.14, 4.09, 25.39], [3.54, 5.73, 48.37], [1.81, 8.06, 47.68], [-0.81, 8.67, 47.44], [1.19, 5.57, 47.15], [3.14, 4.69, 46.56], [2.0, 2.92, 46.98], [-5.24, 5.43, 46.11], [-2.74, 4.52, 46.05], [-0.95, 6.48, 45.79], [3.32, 6.69, 45.75], [1.12, 7.99, 45.13], [-0.03, 2.75, 45.08], [1.84, 4.55, 44.77], [-1.17, 9.07, 44.79], [-3.3, 6.61, 44.48], [-4.17, 4.6, 44.33], [-2.13, 3.78, 43.68], [-0.29, 0.48, 43.4], [2.29, 6.48, 43.12], [-0.6, 5.95, 43.18], [0.61, 8.74, 42.64], [-2.23, 8.18, 42.6], [0.5, 3.54, 42.44], [-3.26, 5.44, 42.1], [-1.14, 4.63, 41.51], [-1.84, 2.59, 41.47], [1.1, 5.61, 40.93], [3.62, 4.82, 40.88], [0.19, 1.13, 40.69], [-1.19, 6.59, 40.62], [2.32, 2.72, 40.06], [0.94, 8.17, 39.99], [-2.49, 4.49, 39.79], [0.03, 3.7, 39.75], [2.95, 6.71, 39.21], [2.25, 4.68, 39.18], [-1.0, 9.27, 38.57], [0.63, 5.78, 38.24], [-2.1, 6.46, 38.1], [0.46, 0.58, 38.06], [1.72, 3.29, 37.56], [-1.11, 2.8, 37.53], [1.56, 8.89, 37.38], [3.2, 5.39, 37.04], [-0.08, 9.98, 36.45], [-0.78, 7.94, 36.41], [-3.24, 5.57, 35.87], [-0.71, 4.77, 35.83], [1.25, 6.48, 35.63], [-0.13, 1.14, 35.56], [-2.01, 2.67, 35.0], [2.0, 2.73, 34.93], [3.96, 4.44, 34.73], [1.09, 9.05, 34.69], [-1.38, 6.67, 34.15], [-2.09, 4.63, 34.12], [0.06, 3.82, 33.52], [-3.67, 5.78, 33.19], [-1.0, 1.08, 33.04], [1.54, 5.9, 33.01], [-2.64, 3.31, 32.49], [-0.13, 8.17, 32.48], [2.42, 3.33, 32.22], [-1.12, 5.42, 32.01], [0.94, 4.64, 31.34], [0.04, 2.66, 31.16], [3.28, 5.51, 30.91], [0.3, 10.14, 30.88], [-3.21, 6.53, 30.55], [1.02, 6.65, 30.56], [-1.18, 8.01, 29.89], [-2.32, 2.83, 29.87], [-0.51, 4.74, 29.65], [1.99, 3.88, 29.53], [0.18, 0.92, 28.69], [4.39, 4.62, 29.11], [0.9, 9.08, 28.52], [2.98, 6.09, 28.32], [0.41, 6.53, 28.02], [3.91, 3.7, 27.29]], "largest_force_eV_per_A": 0.104}, "notes_on_the_results": {"warnings": ["The slab of K₂PaF₇ carries a field, by which its levels are put 0.16 eV higher at the interface than in its middle. The values are less sure for that.", "K₂PaF₇'s bare levels, and so the dipole, are those of its partly filled plane, and may be far from a real surface's. So may the line-up, where the crystals hardly bond.", "In the joined cell, through much of the slab of K₂PaF₇, some distances between neighbours have changed by about 0.3 Å beyond any strain, so it may no longer have the structure that is named."]}, "run_times": ["structure search with the learned potential PET-MAD and D3 (136 atoms): 285 s on 16 vCPUs (AMD EPYC).", "r²SCAN+rVV10 potentials and edges of a bulk crystal in our DFT code (7 atoms): 9 s on 16 vCPUs (AMD EPYC).", "HSE06 band edges of a bulk crystal in our DFT code (7 atoms): 12 s on 16 vCPUs (AMD EPYC).", "r²SCAN+rVV10 potentials and edges of a bulk crystal in our DFT code (20 atoms): 11 s on 16 vCPUs (AMD EPYC).", "HSE06 band edges of a bulk crystal in our DFT code (20 atoms): 51 s on 60 vCPUs (Intel Xeon).", "r²SCAN+rVV10 relaxation of a slab in our DFT code, 2 runs (80 to 136 atoms): 128 to 1,941 s each on 16 vCPUs (AMD EPYC).", "r²SCAN+rVV10 single point of a slab in our DFT code, 2 runs (80 to 136 atoms): 154 to 1,036 s each on 16 vCPUs (AMD EPYC).", "r²SCAN+rVV10 relaxation of a slab in our DFT code (56 atoms): 40 s on 16 vCPUs (AMD EPYC).", "r²SCAN+rVV10 single point of a slab in our DFT code (56 atoms): 73 s on 16 vCPUs (Intel Xeon)."]}